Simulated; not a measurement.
{"formula": "BaIrB", "space_group": "Cmce", "property": "orbital make-up of the electronic states", "method": {"name": "r²SCAN, with Löwdin's projections of the states", "program": "our DFT code", "known_error": "In our tests on 61 crystals, our DFT code and VASP agreed within 0.05 eV on a centre and 1 point on a share nine times in ten, but another choice of orbitals often changes a share by 10 to 60% of itself, and typically moves a centre by 0.1 eV, or by 0.3 for an early metal's d and 0.7 for a metal's p."}, "notes": ["Our DFT code projects the states on free atoms' orbitals, made orthogonal by Löwdin's method, and our own script averages over energy, so counts and shares are approximate.", "A shell's centre is the mean energy of the middle 80% of its filled states, over all its element's atoms, and its marks are the means around their 10% and 90% points. Its count includes its share of the bonds, so a formally empty shell has one too.", "Energies are from the Fermi level, and states are counted down to −12 eV, or −17 for Ba 5p and B 2p. A shell may have gaps between its marks, so its centre is a mean and needn't be a level. Weight in a distant band can pull a mark far out, and the centre too.", "Densities of states are of both spins, and are converged to about 5%, except beside narrow peaks and in dips. Those at the Fermi level are averaged over about 0.1 eV, so beside a steep edge they take in its tail.", "The rest of the states lies in shells that aren't named, such as most elements' outer s, or in no orbital, as between the atoms. Most metals' empty p shells aren't projected on, so their neighbours' counts and shares take in part of that weight.", "The empty d shell of Ba is projected on for the shares, and not for the counts.", "The d shell of Ba is wide enough to take in part of the neighbours' states, so its weight at the Fermi level can be too high.", "These states are calculated without spin–orbit coupling, which would split Ba 5p and Ir 5d."], "caution": "The crystal's structure or ground state is in some doubt; see the notes after the results.", "structure": {"cell": {"a": 10.24, "b": 7.123, "c": 7.093}, "sites": [["Ba", "8d", 0.1865, 0, 0], ["Ir", "8f", 0, 0.1378, 0.3623], ["B", "8f", 0, 0.1548, 0.6557]], "relaxed_in": "r²SCAN", "starting_structure": "a guess, made by putting other elements into another crystal's structure, and relaxing or resizing it with learned potentials"}, "values": {"filled_shells": {"Ba 5p": {"electrons_per_atom": 6.0, "centre_eV": -13.91, "lower_mark_eV": -14.4, "upper_mark_eV": -13.2}, "Ir 5d": {"electrons_per_atom": 8.1, "centre_eV": -2.94, "lower_mark_eV": -5.6, "upper_mark_eV": -1.6}, "B 2p": {"electrons_per_atom": 2.6, "centre_eV": -3.31, "lower_mark_eV": -6.1, "upper_mark_eV": -0.7}}, "states_at_the_fermi_level_per_eV_per_atom": 0.34, "mean_states_per_eV_per_atom_in_ranges_from_the_fermi_level": {"−1.5 to 0 eV": 0.35, "−0.3 to 0 eV": 0.27, "0 to 0.3 eV": 0.52, "0 to 1.5 eV": 0.51}, "shares_at_the_fermi_level_percent": {"Ba 5d": 41, "B 2p": 26, "Ir 5d": 19, "the rest": 14}, "states_at_the_fermi_level_per_eV_per_atom_of_its_element": {"Ba 5d": 0.42, "Ir 5d": 0.19, "B 2p": 0.27}}, "ground_state": {"method": "r²SCAN", "program": "our DFT code", "energy_above_hull_meV_per_atom": 0, "magnetic_order": "none"}, "notes_on_the_results": {"notes": ["Within 1.5 eV of the Fermi level the density of states, per eV and atom and averaged over about 0.1 eV, is highest (0.73) at +0.35 eV. It stays above half of that from +0.03 to +0.53 eV. Within 1.5 eV of the Fermi level it is lowest (0.18) at +0.70 eV.", "The remaining notes are on the crystal's structure and ground state.", "Learned potentials relaxed some other structures of this formula and put them higher, and DFT didn't calculate them, so one may still be lower."]}, "run_times": {"this_property": ["Our DFT code, r²SCAN single point with density of states, 2 runs (12 atoms, 180 k-points, 1,210-point k-mesh for the density of states): 30 to 33 s each on 16 vCPUs (AMD EPYC).", "Of these, the runs added for the analysis of the shells (methods run: r²SCAN) used 8.0 vCPU-minutes.", "Of these, the runs added for the analysis of the Fermi level (methods run: r²SCAN) used 8.8 vCPU-minutes.", "A calculation may also rest on runs that weren't added for it."]}}